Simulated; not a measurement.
{"formula": "Ba2RhTaO6", "space_group": "P6_3/mmc", "property": "lattice thermal conductivity", "of": {"temperature_K": 300}, "method": {"name": "the phonons' Boltzmann equation with three-phonon, four-phonon and isotope scattering, and wave-like tunnelling between branches, on forces from r²SCAN", "program": "The DFT code, phono3py 4.13 and FourPhonon 1.3, with our own scripts for the force constants", "known_error": "In our test of r²SCAN near 300 K on 44 crystals that are bonded in three dimensions, it lay typically 13% above single crystals' measured values and 50% above polycrystals', and one in ten was off by a factor of 2."}, "notes": ["The crystal is taken as perfectly ordered, and any mixing of its elements on one kind of site, as in a solid solution, would usually lower the conductivity, and greatly if their masses differ widely.", "The conductivity is a mean over directions, for the perfect lattice as it is at 0 K, whether or not that survives to this temperature.", "The force constants were fitted to the forces in 36 randomly displaced supercells, with Born charges found by perturbation theory with r²SCAN.", "The strongest bonds set the cubic forces' share, which says little of a loosely held atom.", "The carriers' medians are weighted by the heat that each mode carries, and that of the free path needn't be the product of the other two. These medians follow whichever modes still carry the heat, so more scattering can raise them.", "Branches are counted from the lowest at each wavevector.", "The phonons' mesh has 147 wavevectors, and a listed mode's share of the heat is that of all its equivalent wavevectors together. The modes nearest Γ also stand for the longer waves that the mesh misses, so their shares, and those of the lowest frequencies, depend on the mesh.", "Tunnelling between branches is in the conductivity, and is left out of the shares of the heat and of the medians.", "An element's sites are numbered in the order in which the structure lists them.", "Wavevectors q are in the reciprocal axes of the conventional cell.", "The values leave out spin–orbit coupling.", "The remaining notes are on the crystal's structure and ground state.", "In our tests on compounds of Rh, Ir, Pd, Pt or Au with oxygen or a halogen, the gap in r²SCAN was typically 30 to 50% narrower than HSE06's, which may itself be too wide."], "structure": {"cell": {"a": 5.759, "c": 19.156}, "sites": [["Ba", "2a", 0, 0, 0], ["Ba", "2c", "1/3", "2/3", 0.25], ["Ba", "4f", "1/3", "2/3", 0.6399], ["Rh", "4e", 0, 0, 0.1795], ["Ta", "4f", "1/3", "2/3", 0.0627], ["O", "6g", 0.5, 0, 0], ["O", "6h", 0.8487, 0.6974, 0.25], ["O", "12k", 0.1716, 0.3432, 0.1186]], "relaxed_in": "r²SCAN", "starting_structure": "a guess, made by putting other elements into another crystal's structure, and relaxing or resizing it with learned potentials"}, "values": {"conductivity_W_per_m_K": 4.8, "conductivity_by_axis_W_per_m_K": {"a": 5.0, "b": 5.0, "c": 4.5}, "isotopically_pure_conductivity_W_per_m_K": 4.9, "conductivity_in_100_nm_grains_W_per_m_K": 3.4, "conductivity_by_axis_within_one_100_nm_grain_W_per_m_K": {"a": 3.6, "b": 3.6, "c": 3.1}, "frequency_below_which_heat_is_carried_in_100_nm_grains_cm-1": {"50%": 77, "90%": 293}, "percent_of_heat_by_the_lowest_three_branches_in_100_nm_grains": 29, "lattice_thermal_diffusivity_mm2_per_s": 2.0, "isochoric_heat_capacity_MJ_per_m3_K": 2.41, "heat_carriers": {"median_free_path_nm": 37, "median_speed_km_per_s": 2.8, "median_lifetime_ps": 12, "percent_of_heat_capacity_that_carries_half_the_heat": 0.72}, "frequency_below_which_heat_is_carried_cm-1": {"50%": 62, "90%": 231}, "percent_of_heat_by_frequency_cm-1": {"0 to 50": 29, "50 to 100": 45, "100 to 150": 8, "150 to 200": 7, "200 to 250": 3, "250 to 300": 2, "300 to 350": 3, "over 350": 3}, "percent_of_heat_by_branch": {"1": 13, "2": 14, "3": 8, "4": 12, "5": 13, "6": 2, "7 to 120": 37}, "modes_that_carry_the_most_heat": [{"branch": 5, "at": "q = (1/7, 0, 1/3)", "equivalent_wavevectors": 12, "frequency_cm-1": 62, "speed_km_per_s": 5.2, "lifetime_ps": 18, "percent_of_heat": 11.5}, {"branch": 4, "at": "q = (1/7, 0, 0)", "equivalent_wavevectors": 6, "frequency_cm-1": 54, "speed_km_per_s": 5.3, "lifetime_ps": 19, "percent_of_heat": 8.0}, {"branch": 2, "at": "q = (1/7, 0, 1/3)", "equivalent_wavevectors": 12, "frequency_cm-1": 35, "speed_km_per_s": 2.9, "lifetime_ps": 25, "percent_of_heat": 5.2}, {"branch": 1, "at": "q = (1/7, 0, 1/3)", "equivalent_wavevectors": 12, "frequency_cm-1": 34, "speed_km_per_s": 2.8, "lifetime_ps": 26, "percent_of_heat": 4.8}, {"branch": 3, "at": "q = (0, 0, 1/3)", "equivalent_wavevectors": 2, "frequency_cm-1": 33, "speed_km_per_s": 5.7, "lifetime_ps": 46, "percent_of_heat": 4.3}, {"branch": 2, "at": "q = (1/7, 0, 0)", "equivalent_wavevectors": 6, "frequency_cm-1": 30, "speed_km_per_s": 3.0, "lifetime_ps": 29, "percent_of_heat": 3.9}, {"branch": 1, "at": "q = (1/7, 0, 0)", "equivalent_wavevectors": 6, "frequency_cm-1": 30, "speed_km_per_s": 3.0, "lifetime_ps": 27, "percent_of_heat": 3.6}, {"branch": 9, "at": "q = (1/7, 0, 1/3)", "equivalent_wavevectors": 12, "frequency_cm-1": 80, "speed_km_per_s": 3.7, "lifetime_ps": 11, "percent_of_heat": 2.3}], "heat_capacity_weighted_anharmonic_linewidth_percent_of_frequency": 1.3, "cubic_forces_at_classical_thermal_displacements_percent_of_harmonic": 14, "four_phonon_percent_of_heat_carrying_phonons_scattering": 7, "tunnelling_percent_of_conductivity": 10}, "ground_state": {"method": "r²SCAN", "program": "dft", "energy_above_hull_meV_per_atom": 0, "magnetic_order": "none"}, "notes_on_the_results": {"notes": ["The conductivity would be 7% higher without four-phonon scattering, and unchanged in the relaxation-time approximation.", "Our own correction for the longest sound waves, which phono3py's mesh samples poorly, gives 15% of the conductivity.", "The grains' walls are taken to scatter every phonon. The conductivity in grains includes 0.47 W/(m K) of tunnelling, which was calculated again with the walls' scattering added to the modes' widths. The values by axis within one grain include tunnelling.", "Tunnelling isn't calculated again for the mean values without four-phonon scattering and with one isotope of each element, but is held at 0.47 W/(m K).", "By the fitted force constants, the lowest optical mode at Γ is 42 cm⁻¹, moving the atoms mostly perpendicular to c, with 37% of its kinetic energy on Ba (19% on Ba3 and 18% on Ba1), 37% on Ta and 17% on O (14% on O3); and the lowest mode of the waves that double the cell, at A, is 26 cm⁻¹, moving the atoms mostly perpendicular to c, with 43% of its kinetic energy on Ba (22% on Ba3 and 12% on Ba1), 29% on Ta, 14% on O and 14% on Rh. Under 40 cm⁻¹ the fit can be off by tens of cm⁻¹, and can hide a weak instability. A mode can be low because its atoms are heavy, so these shares needn't show which atom is held most loosely.", "A separate calculation of its harmonic spectrum, by frozen waves, found no imaginary mode at its own wavevectors."]}, "run_times": {"this_property": ["Drawing of randomly displaced supercells: 3 s on 4 vCPUs (Intel Xeon).", "r²SCAN single point, 40 runs: from 15 s (120 atoms, 3 k-points) to 57 s (200 atoms, 3 k-points) on 16 vCPUs (AMD EPYC), summing to 25 min.", "r²SCAN DFPT permittivity and Born charges with their ground state (40 atoms, 50 k-points, further k-points of its own for the field's response): 33 s on 16 vCPUs (AMD EPYC).", "phono3py and FourPhonon, phonon Boltzmann transport with three-phonon scattering and randomly sampled four-phonon processes, after a fit of force constants to given forces (40 atoms, 147 three-phonon q-points): 11 min on 16 vCPUs (AMD EPYC).", "Together these used 9.6 vCPU-hours."]}}